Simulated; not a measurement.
{"formula": "La4Si2Sb", "space_group": "I-42d", "property": "Bader charges", "method": {"name": "r²SCAN, with Bader's analysis of the density", "program": "our DFT code", "known_error": "In our tests on over 100 crystals, our DFT code's and VASP's mean charges of an element differed by 0.01 e in the median, and by about 0.3 e at most, in perchlorates, where our DFT code's match a calculation with all the electrons."}, "notes": ["A Bader charge is not an oxidation state: in a salt it's usually smaller, and in an alloy it also counts how the atoms share the space.", "Our own script averages the atoms' charges, and gives any maximum of the density on a bond between two like atoms of a non-metal or metalloid to those atoms.", "Electrons between the atoms, as in an electride, count as an atom's unless the density has a maximum there.", "The values leave out spin–orbit coupling."], "structure": {"cell": {"a": 9.499, "c": 9.429}, "sites": [["La", "16e", 0.0683, 0.175, 0.316], ["Si", "8d", 0.3728, 0.25, 0.125], ["Sb", "4a", 0, 0, 0]], "relaxed_in": "r²SCAN", "starting_structure": "a guess, made by putting other elements into another crystal's structure, and relaxing or resizing it with learned potentials"}, "values": {"mean_charges_e": {"La": 1.37, "Si": -1.9, "Sb": -1.68}, "mean_basin_volumes_Å3": {"La": 25.1, "Si": 35.8, "Sb": 40.9}}, "ground_state": {"method": "r²SCAN", "program": "our DFT code", "energy_above_hull_meV_per_atom": 9, "magnetic_order": "none"}, "run_times": {"this_property": ["Our DFT code, r²SCAN single point with Bader charges (14 atoms, 6×6×6 k-mesh): 48 s on 4 vCPUs (AMD EPYC)."]}}